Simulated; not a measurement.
{"material": "F-43m YNiSb(100) on Fd-3m Ge(100)", "family": "junctions of semiconductors and insulators", "design": {"substrate": "Ge", "film": "YNiSb", "fit": 1}, "method": "One abrupt interface between two stoichiometric slabs in vacuum, at 0 K, with the film strained to the substrate. Indices are on the axes of each space group's standard setting. Each crystal was relaxed beforehand in r²SCAN+rVV10 in VASP. The learned potential PET-MAD ranked its faces and endings, and with D3 chose the arrangement, and but for magnetic metals and some other magnets set the film's thinning and inner displacements and each slab's far face, which DFT holds as they are. r²SCAN+rVV10 in our DFT code (PAW, 480 eV, dipole correction) relaxed up to 6 Å on each side of the interface, and the same atoms of each slab alone, for up to three pairs of endings. The values are those of the pair with the highest work of separation less the cost of its two cuts, which is the potential's less what the bare slabs gain in DFT. Band edges are those of the unstrained bulk crystals in HSE06, plus any spin–orbit shift from r²SCAN in VASP, lined up by the atoms' potentials in each slab's middle, and followed to the interface along any field there.", "check_against_measurements": {"summary": "The valence offsets were compared with published measurements on 103 pairs, whatever face was measured, and the conduction offsets on 40, many of them derived from measured gaps. They were 0.91 and 0.93 eV off (root mean square). Half of the valence offsets were within 0.38 eV, but 19 missed by over 1 eV, and the worst by 3.9 eV. Sorted afterwards, those with a face that is said to be made neutral by a partly filled plane, or with a warning of a field, did no better than predicting no change, and those with a gap of over 6 eV were about 1.2 eV off. The work and the dipole are unchecked. About a fifth of the library was added after this comparison: most of its magnets, ordered alloys and semimetals, every crystal of over 24 atoms, and those with Pr, Nd or a noble gas.", "properties": {"valence offset": {"bar": "missed, with a mean error in a change of 0.92 eV, against a bar of 0.35 and 1.76 for predicting no change", "least_change_taken_as_resolved": "0.95 eV"}, "conduction offset": {"bar": "missed, with a mean error in a change of 0.70 eV, against a bar of 0.35 and 1.42 for predicting no change", "least_change_taken_as_resolved": "0.95 eV"}}}, "known_limit": "Our DFT code often warns that a k-mesh, which is shifted off Γ, lacks the crystal's symmetry. For 107 bulk crystals with that warning, the HSE06 gaps were within 0.1 eV of VASP's. Its effect on the slabs is untested.", "warnings": ["Nothing tests how far the two crystals would react in time, or whether this interface could be grown. Other faces, endings or oxygen contents can give very different values."], "caution": "Some of these results are doubtful; see the notes after them.", "substrate": {"formula": "Ge", "space_group": "Fd-3m", "lattice_lengths_A": [5.658, 5.658, 5.658], "face": "(100)", "cells_in_the_ending": 1, "outer_planes_before_relaxing": "Ge, Ge at 1.4 Å, Ge at 2.8 Å", "hse06_gap_eV": 0.67, "r2scan_rvv10_gap_without_spin_orbit_coupling_eV": 0.44, "spin_orbit_coupling_included": true, "bare_ionisation_energy_eV": 4.46, "bare_electron_affinity_eV": 3.79}, "film": {"formula": "YNiSb", "space_group": "F-43m", "lattice_lengths_A": [6.312, 6.312, 6.312], "face": "(100)", "cells_in_the_ending": 2, "outer_planes_before_relaxing": "Ni, Y₂Sb₂ at 1.6 Å", "on_the_relaxed_bare_face": "each element's outermost atom lies at a depth of 0.0 Å for Ni, 1.1 Å for Sb and 1.1 Å for Y", "note": "The lattice lengths are the unstrained crystal's, and the bare levels the strained film's.", "hse06_gap_eV": 0.4, "r2scan_rvv10_gap_without_spin_orbit_coupling_eV": 0.4, "spin_orbit_coupling_included": true, "bare_ionisation_energy_eV": 3.84, "bare_electron_affinity_eV": 3.43}, "fit": "4 cells of YNiSb(100) on 5 of Ge(100), with [01-1] along [01-3], in 80.0 Å² and 174 atoms; the film is strained by +0.2% and +0.2% in the plane and +0.1% along its normal", "values": {"valence_offset_eV": -0.14, "conduction_offset_eV": -0.41, "work_of_separation_J_per_m2": 1.78, "shortest_distance_across_A": 2.23, "interface_dipole_eV": -0.77, "alignment": "between types I and II, as the two valence edges are nearly level"}, "standard_errors": {}, "definitions": {"valence_offset_eV": "The film's valence edge less the substrate's.", "conduction_offset_eV": "The film's conduction edge less the substrate's.", "work_of_separation_J_per_m2": "The energy to part the interface into two relaxed slabs, with the film still strained.", "shortest_distance_across_A": "The shortest distance between an atom of the substrate and one of the film.", "interface_dipole_eV": "How far joining raises the film's levels against the substrate's, from where a common vacuum level puts them."}, "search": ["the learned potential PET-MAD, with D3's dispersion, relaxed 32 placings, and has a work of separation of 1.86 J/m² for this one", "Ge ends, before relaxing and in one cell of its face, in Ge, Ge at 1.4 Å, Ge at 2.8 Å", "YNiSb(100) is made neutral by a partly filled outer plane, and ends, before relaxing and in 2 cells of its face, in Ni, Y₂Sb₂ at 1.6 Å", "the far face of Ge, away from the interface, is capped with hydrogen, which the count of atoms includes"], "other_endings": [], "bonding": "shortest distance across 2.23 Å (Ni–Ge, the film's atom first); contacts within 1.17 times their covalent radii and 0.7 Å of both atoms' shortest: Ni–Ge 6.2 per nm² at 2.23–2.47 Å, Y–Ge 5.0 per nm² at 3.00–3.25 Å", "structure": {"cell_A": [[4.001, 8.002, 0.0], [-8.002, 4.001, 0.0], [0.0, 0.0, 60.48]], "symbols": "Ge Ge Ge Ge Ge Ge Ge Ge Ge Ge Ge Ge Ge Ge Ge Ge H H Ge Ge Ge Ge Ge Ge Ge Ge Ge Ge Ge Ge Ge Ge Ge Ge H H Ge Ge Ge Ge Ge Ge Ge Ge Ge Ge Ge Ge Ge Ge Ge Ge H H Ge Ge Ge Ge Ge Ge Ge Ge Ge Ge Ge Ge Ge Ge Ge Ge H H Ge Ge Ge Ge Ge Ge Ge Ge Ge Ge Ge Ge Ge Ge Ge Ge H H Ni Y Sb Y Sb Ni Ni Y Sb Y Sb Ni Ni Y Sb Y Sb Ni Ni Y Sb Y Sb Ni Ni Y Sb Y Sb Ni Ni Y Sb Y Sb Ni Ni Y Sb Y Sb Ni Ni Y Sb Y Sb Ni Ni Y Sb Y Sb Ni Ni Y Sb Y Sb Ni Ni Y Sb Y Sb Ni Ni Y Sb Y Sb Ni Ni Y Sb Y Sb Ni Ni Y Sb Y Sb Ni", "substrate_atoms": 90, "positions_from_the_learned_potential_A": [[-4.0, 6.01, 8.75], [-4.0, 4.01, 10.12], [-2.0, 4.01, 11.53], [-2.0, 6.01, 12.95], [-4.0, 6.0, 14.37], [-4.0, 8.0, 15.79], [-2.0, 8.0, 17.2], [-2.0, 6.0, 18.61], [-4.0, 6.0, 20.03], [-4.0, 4.0, 21.44], [-2.0, 4.0, 22.86], [-2.0, 6.0, 24.27], [-4.01, 5.93, 25.7], [-4.02, 3.98, 27.22], [-1.97, 4.09, 28.59], [-1.25, 6.02, 30.03], [-2.81, 6.02, 7.8], [-5.19, 6.01, 7.81], [-4.0, 10.01, 8.75], [-4.0, 8.01, 10.12], [-2.0, 8.01, 11.53], [-2.0, 10.01, 12.95], [-4.0, 10.0, 14.37], [-4.0, 12.0, 15.79], [-6.0, 4.0, 17.2], [-2.0, 10.0, 18.61], [-4.0, 10.0, 20.03], [-4.0, 8.0, 21.44], [-2.0, 8.0, 22.86], [-2.0, 10.0, 24.27], [-4.0, 9.93, 25.67], [-4.02, 7.92, 27.11], [-2.05, 7.97, 28.59], [-2.91, 9.96, 29.9], [-2.81, 10.02, 7.8], [2.81, 6.01, 7.81], [0.01, 2.01, 8.75], [0.0, 0.01, 10.12], [-6.0, 4.01, 11.53], [-6.0, 6.01, 12.95], [-0.0, 2.0, 14.37], [-0.0, 4.0, 15.79], [-6.0, 8.0, 17.2], [-6.0, 6.0, 18.61], [0.0, 2.0, 20.03], [0.0, 0.0, 21.44], [-6.0, 4.0, 22.86], [-6.0, 6.0, 24.27], [-0.0, 2.03, 25.68], [-4.01, 11.97, 27.01], [-6.11, 3.92, 28.56], [-6.51, 6.01, 29.75], [-6.81, 6.02, 7.8], [-1.19, 2.01, 7.81], [0.01, 6.01, 8.75], [0.0, 4.01, 10.12], [-6.0, 8.01, 11.53], [2.0, 6.01, 12.95], [-0.0, 6.0, 14.37], [-0.0, 8.0, 15.79], [2.0, 8.0, 17.2], [2.0, 6.0, 18.61], [0.0, 6.0, 20.03], [-0.0, 4.0, 21.44], [-6.0, 8.0, 22.86], [2.0, 6.0, 24.27], [-0.0, 6.07, 25.69], [-0.01, 4.07, 27.07], [1.99, 4.05, 28.51], [2.3, 6.01, 30.0], [1.19, 6.02, 7.8], [-1.19, 6.01, 7.81], [-4.0, 2.01, 8.75], [0.0, 8.01, 10.12], [2.0, 8.01, 11.53], [-2.0, 2.0, 12.95], [-0.0, 10.0, 14.37], [-4.0, 4.0, 15.79], [-2.0, 4.0, 17.2], [-2.0, 2.0, 18.61], [-4.0, 2.0, 20.03], [-0.0, 8.0, 21.44], [2.0, 8.0, 22.86], [-2.0, 2.0, 24.27], [-3.99, 2.02, 25.72], [-0.01, 8.05, 27.18], [2.05, 7.99, 28.52], [-1.43, 2.01, 29.76], [-2.81, 2.02, 7.8], [-1.19, 10.01, 7.81], [-4.92, 7.01, 52.68], [-1.88, 3.09, 51.51], [1.09, 4.01, 51.56], [-5.96, 4.93, 51.51], [3.07, 8.02, 51.56], [-3.92, 4.01, 49.94], [0.08, 2.01, 49.94], [-2.93, 6.01, 48.38], [-5.92, 5.0, 48.38], [1.08, 4.0, 48.38], [-1.92, 3.01, 48.38], [-4.93, 7.01, 46.82], [-2.92, 11.01, 46.82], [-1.92, 3.01, 45.24], [1.08, 4.01, 45.24], [-5.93, 5.01, 45.24], [-2.92, 6.01, 45.24], [-3.93, 4.01, 43.66], [0.08, 2.01, 43.66], [3.08, 8.01, 42.08], [-5.93, 5.01, 42.08], [1.08, 4.01, 42.08], [-1.92, 3.01, 42.08], [-4.93, 7.01, 40.5], [-2.92, 11.01, 40.5], [-1.92, 3.01, 38.92], [1.08, 4.01, 38.92], [-5.93, 5.01, 38.92], [-2.92, 6.01, 38.92], [-3.93, 4.01, 37.34], [0.08, 2.01, 37.34], [3.08, 8.01, 35.82], [-5.91, 4.99, 35.75], [-0.93, 9.99, 35.78], [-1.95, 3.02, 35.75], [-4.94, 7.01, 34.21], [-2.92, 10.98, 34.22], [-2.13, 3.11, 32.57], [0.99, 3.9, 32.76], [-5.76, 4.91, 32.55], [3.14, 8.12, 32.78], [0.05, 2.01, 31.45], [1.08, 9.01, 52.68], [-3.88, 9.09, 51.51], [-0.91, 10.01, 51.56], [0.04, 6.93, 51.51], [-2.93, 6.02, 51.56], [2.08, 6.01, 49.94], [-1.92, 8.01, 49.94], [3.07, 8.01, 48.38], [0.08, 7.0, 48.38], [-0.92, 10.01, 48.38], [-3.92, 9.01, 48.38], [1.08, 9.01, 46.82], [-0.92, 5.01, 46.82], [-3.93, 9.01, 45.24], [-0.92, 10.01, 45.24], [0.08, 7.01, 45.24], [3.08, 8.01, 45.24], [2.08, 6.01, 43.66], [-1.92, 8.01, 43.66], [-2.92, 6.01, 42.08], [0.08, 7.01, 42.08], [-0.92, 10.01, 42.08], [-3.93, 9.01, 42.08], [1.08, 9.01, 40.5], [-0.92, 5.01, 40.5], [-3.93, 9.01, 38.92], [-0.92, 10.01, 38.92], [0.08, 7.01, 38.92], [3.08, 8.01, 38.92], [2.08, 6.01, 37.34], [-1.92, 8.01, 37.34], [-2.92, 6.02, 35.78], [0.08, 7.01, 35.73], [1.06, 4.01, 35.81], [-3.94, 9.01, 35.75], [1.07, 8.99, 34.2], [-0.93, 5.06, 34.2], [-4.15, 9.13, 32.5], [-0.98, 9.86, 32.6], [0.3, 6.89, 32.41], [-2.88, 6.16, 32.61], [-1.99, 8.07, 31.0]], "relaxed_positions_A": [[-4.0, 6.01, 8.75], [-4.0, 4.01, 10.12], [-2.0, 4.01, 11.53], [-2.0, 6.01, 12.95], [-4.0, 6.0, 14.37], [-4.0, 8.0, 15.79], [-2.0, 8.0, 17.2], [-2.0, 6.0, 18.61], [-4.0, 6.0, 20.03], [-4.0, 4.0, 21.44], [-2.0, 4.0, 22.86], [-2.0, 6.0, 24.27], [-4.02, 5.95, 25.68], [-4.01, 3.99, 27.16], [-1.97, 4.08, 28.57], [-1.28, 6.04, 29.99], [-2.81, 6.02, 7.8], [-5.19, 6.01, 7.81], [-4.0, 10.01, 8.75], [-4.0, 8.01, 10.12], [-2.0, 8.01, 11.53], [-2.0, 10.01, 12.95], [-4.0, 10.0, 14.37], [-4.0, 12.0, 15.79], [-6.0, 4.0, 17.2], [-2.0, 10.0, 18.61], [-4.0, 10.0, 20.03], [-4.0, 8.0, 21.44], [-2.0, 8.0, 22.86], [-2.0, 10.0, 24.27], [-4.0, 9.94, 25.68], [-4.02, 7.93, 27.1], [-2.04, 7.98, 28.56], [-2.85, 9.96, 29.9], [-2.81, 10.02, 7.8], [2.81, 6.01, 7.81], [0.01, 2.01, 8.75], [0.0, 0.01, 10.12], [-6.0, 4.01, 11.53], [-6.0, 6.01, 12.95], [0.0, 2.0, 14.37], [0.0, 4.0, 15.79], [-6.0, 8.0, 17.2], [-6.0, 6.0, 18.61], [0.0, 2.0, 20.03], [0.0, 0.0, 21.44], [-6.0, 4.0, 22.86], [-6.0, 6.0, 24.27], [0.0, 2.03, 25.69], [-4.0, 11.98, 27.04], [-6.06, 3.92, 28.55], [-6.58, 6.01, 29.7], [-6.81, 6.02, 7.8], [-1.19, 2.01, 7.81], [0.01, 6.01, 8.75], [0.0, 4.01, 10.12], [-6.0, 8.01, 11.53], [2.0, 6.01, 12.95], [0.0, 6.0, 14.37], [0.0, 8.0, 15.79], [2.0, 8.0, 17.2], [2.0, 6.0, 18.61], [0.0, 6.0, 20.03], [0.0, 4.0, 21.44], [-6.0, 8.0, 22.86], [2.0, 6.0, 24.27], [-0.0, 6.08, 25.68], [-0.01, 4.08, 27.07], [1.98, 4.04, 28.5], [2.31, 6.01, 29.99], [1.19, 6.02, 7.8], [-1.19, 6.01, 7.81], [-4.0, 2.01, 8.75], [0.0, 8.01, 10.12], [2.0, 8.01, 11.53], [-2.0, 2.0, 12.95], [0.0, 10.0, 14.37], [-4.0, 4.0, 15.79], [-2.0, 4.0, 17.2], [-2.0, 2.0, 18.61], [-4.0, 2.0, 20.03], [0.0, 8.0, 21.44], [2.0, 8.0, 22.86], [-2.0, 2.0, 24.27], [-3.99, 2.02, 25.7], [-0.0, 8.06, 27.16], [2.04, 8.0, 28.52], [-1.41, 2.02, 29.75], [-2.81, 2.02, 7.8], [-1.19, 10.01, 7.81], [-4.92, 7.0, 52.67], [-1.88, 3.08, 51.5], [1.09, 3.99, 51.54], [-5.96, 4.92, 51.5], [3.07, 8.0, 51.55], [-3.92, 4.0, 49.93], [0.08, 2.0, 49.93], [-2.93, 6.0, 48.37], [-5.93, 4.99, 48.37], [1.08, 3.99, 48.37], [-1.92, 3.0, 48.37], [-4.93, 6.99, 46.81], [-2.93, 10.99, 46.81], [-1.93, 2.99, 45.23], [1.07, 3.99, 45.23], [-5.93, 4.99, 45.23], [-2.93, 5.99, 45.23], [-3.93, 3.99, 43.65], [0.07, 1.99, 43.65], [3.07, 7.99, 42.07], [-5.93, 4.99, 42.07], [1.07, 3.99, 42.07], [-1.93, 2.99, 42.07], [-4.93, 6.99, 40.49], [-2.93, 10.99, 40.49], [-1.93, 2.99, 38.91], [1.07, 3.99, 38.91], [-5.93, 4.99, 38.91], [-2.93, 5.99, 38.91], [-3.93, 3.99, 37.33], [0.07, 1.99, 37.33], [3.07, 7.99, 35.81], [-5.91, 4.98, 35.73], [-0.93, 9.98, 35.76], [-1.94, 3.0, 35.73], [-4.94, 7.01, 34.18], [-2.92, 10.98, 34.2], [-2.15, 3.13, 32.54], [1.0, 3.86, 32.75], [-5.74, 4.86, 32.53], [3.15, 8.13, 32.77], [0.05, 2.0, 31.45], [1.08, 9.0, 52.67], [-3.88, 9.08, 51.5], [-0.91, 10.0, 51.54], [0.04, 6.92, 51.5], [-2.93, 6.0, 51.55], [2.08, 6.0, 49.93], [-1.92, 8.0, 49.93], [3.07, 8.0, 48.37], [0.07, 6.99, 48.37], [-0.92, 9.99, 48.37], [-3.92, 9.0, 48.37], [1.07, 8.99, 46.81], [-0.93, 4.99, 46.81], [-3.93, 8.99, 45.23], [-0.93, 9.99, 45.23], [0.07, 6.99, 45.23], [3.07, 7.99, 45.23], [2.07, 5.99, 43.65], [-1.93, 7.99, 43.65], [-2.93, 5.99, 42.07], [0.07, 6.99, 42.07], [-0.93, 9.99, 42.07], [-3.93, 8.99, 42.07], [1.07, 8.99, 40.49], [-0.93, 4.99, 40.49], [-3.93, 8.99, 38.91], [-0.93, 9.99, 38.91], [0.07, 6.99, 38.91], [3.07, 7.99, 38.91], [2.07, 5.99, 37.33], [-1.93, 7.99, 37.33], [-2.92, 6.01, 35.76], [0.08, 6.99, 35.71], [1.07, 4.0, 35.8], [-3.93, 8.99, 35.73], [1.07, 8.96, 34.18], [-0.93, 5.03, 34.18], [-4.15, 9.13, 32.49], [-0.97, 9.85, 32.6], [0.31, 6.86, 32.41], [-2.89, 6.16, 32.6], [-1.98, 8.05, 31.03]], "largest_force_eV_per_A": 0.052}, "notes_on_the_results": {"warnings": ["YNiSb's bare levels, and so the dipole, are those of its partly filled plane, and may be far from a real surface's. So may the line-up, where the crystals hardly bond.", "The joined cell has next to no gap in r²SCAN, so the offsets depend on how the states there are filled.", "Alone, the slab of Ge has rearranged, moving an atom of Ge by 1.2 Å. Its bare levels are that slab's, and the work is measured against it."]}, "run_times": ["structure search with the learned potential PET-MAD and D3 (174 atoms): 258 s on 16 vCPUs (AMD EPYC).", "r²SCAN+rVV10 potentials and edges of a bulk crystal in our DFT code, 2 runs (2 to 3 atoms): 3 to 7 s each on 16 vCPUs (AMD EPYC, Intel Xeon).", "HSE06 band edges of a bulk crystal in our DFT code, 2 runs (2 to 3 atoms): 4 to 7 s each on 16 vCPUs (AMD EPYC).", "r²SCAN+rVV10 relaxation of a slab in our DFT code, 3 runs (84 to 174 atoms): 165 to 563 s each on 16 vCPUs (AMD EPYC, Intel Xeon).", "r²SCAN+rVV10 single point of a slab in our DFT code (174 atoms): 793 s on 60 vCPUs (Intel Xeon).", "r²SCAN+rVV10 single point of a slab in our DFT code, 2 runs (84 to 90 atoms): 94 to 129 s each on 16 vCPUs (AMD EPYC)."]}